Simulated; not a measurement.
{"material": "Fm-3m Al(100) on P4/nmm NdSF(001)", "family": "metals on semiconductors and insulators", "design": {"substrate": "NdSF", "film": "Al", "fit": 1}, "method": "One abrupt interface between two stoichiometric slabs in vacuum, at 0 K, with the film strained to the substrate. Indices are on the axes of each space group's standard setting. Each crystal was relaxed beforehand in r²SCAN+rVV10 in VASP. The learned potential PET-MAD ranked its faces and endings, and with D3 chose the arrangement, and but for magnetic metals and some other magnets set the film's thinning and inner displacements and each slab's far face, which DFT holds as they are. r²SCAN+rVV10 in our DFT code (PAW, 480 eV, dipole correction) relaxed up to 6 Å on each side of the interface, and the same atoms of each slab alone, for up to three pairs of endings. The values are those of the pair with the highest work of separation less the cost of its two cuts, which is the potential's less what the bare slabs gain in DFT. Band edges are those of the unstrained bulk crystals in HSE06, plus any spin–orbit shift from r²SCAN in VASP, lined up by the atoms' potentials in each slab's middle, and followed to the interface along any field there.", "check_against_measurements": {"summary": "The barriers were compared with published measurements on 249 pairs, whatever face was measured and with a pair's two barriers related by its measured gap, and were 0.45 eV off for electrons and 0.53 for holes (root mean square), with the largest misses on wide gaps. Their differences between two substrates under one metal beat predicting none, though for electrons only narrowly without the gaps of over 5 eV, but those between two metals on one substrate didn't: they were 0.44 eV off against 0.38, though 70% of those measured at 0.2 eV or more had the right sign. The works were compared with those of 62 pairs, mostly from liquid drops on ceramics or glass and then raised by 28% (the median by which the solid metals' calculated surface energies exceed their liquids' measured surface tensions), and were 0.76 J/m² too high on average, most of all on nitrides, SiC and diamond, and their differences were worse than predicting none (1.04 against 0.54 J/m²). The dipole is unchecked. Where two metals' barriers were calculated to differ by 0.65 eV or more, the measured difference was typically a third of that, so a ranking of metals is the calculation's, and may not hold in real contacts. The 25 electron barriers that were calculated at 0.6 eV or less, with 1.5 eV or more for holes, were 0.5 eV too low on average. About a fifth of the library was added after this comparison: most of its magnets, ordered alloys and semimetals, every crystal of over 24 atoms, and those with Pr, Nd or a noble gas. Eleven electron barriers with those metals, seven of them Cr's, were then 0.77 eV off, or 0.43 without Cr on BN, which was 2.2 eV too low. Three more were stopped unfinished.", "properties": {"electron barrier": {"bar": "missed, with an error in a change of substrate of 0.63 eV, against a bar of 0.40 and 1.31 for predicting no change", "least_change_taken_as_resolved": "0.65 eV"}, "hole barrier": {"bar": "missed, with an error in a change of substrate of 0.80 eV, against a bar of 0.40 and 1.71 for predicting no change", "least_change_taken_as_resolved": "0.8 eV"}}, "failed": {"a barrier's change between two metals on one substrate": "an error of 0.44 eV, against a bar of 0.40 and 0.38 for predicting no change", "work of separation": "an error in a change of 1.04 J/m², against a bar of 0.45 and 0.54 for predicting no change"}}, "warnings": ["The 4f electrons of Nd are held in the core, as for a trivalent atom, by pslibrary's PAW files with an added f projector that was set by agreement with VASP.", "In real NdSF, 4f levels can lie inside this gap, which may then be narrower, and neither code has them.", "Nothing tests how far the two crystals would react in time, or whether this interface could be grown. Other faces, endings or oxygen contents can give very different values."], "caution": "Some of these results are doubtful; see the notes after them.", "substrate": {"formula": "NdSF", "space_group": "P4/nmm", "lattice_lengths_A": [3.932, 3.932, 6.899], "face": "(001)", "cells_in_the_ending": 1, "outer_planes_before_relaxing": "S, Nd at 0.9 Å, F₂ at 2.4 Å", "on_the_relaxed_bare_face": "each element's outermost atom lies at a depth of 0.0 Å for S, 0.9 Å for Nd and 2.5 Å for F", "hse06_gap_eV": 2.05, "r2scan_rvv10_gap_without_spin_orbit_coupling_eV": 1.61, "spin_orbit_coupling_included": true, "bare_ionisation_energy_eV": 6.93, "bare_electron_affinity_eV": 4.87}, "film": {"formula": "Al", "space_group": "Fm-3m", "lattice_lengths_A": [3.978, 3.978, 3.978], "face": "(100)", "cells_in_the_ending": 1, "outer_planes_before_relaxing": "Al, Al at 2.0 Å", "note": "The lattice lengths are the unstrained crystal's, and the bare levels the strained film's.", "bare_work_function_eV": 4.25}, "fit": "2 cells of Al(100) on 1 of NdSF(001), with [010] along [100], in 15.5 Å² and 30 atoms; the film is strained by −1.1% and −1.1% in the plane and +1.4% along its normal", "values": {"electron_barrier_eV": -0.23, "hole_barrier_eV": 2.29, "work_of_separation_J_per_m2": 0.84, "shortest_distance_across_A": 2.41, "interface_dipole_eV": -0.39}, "standard_errors": {"electron_barrier_eV": 0.23, "hole_barrier_eV": 0.23, "interface_dipole_eV": 0.23}, "definitions": {"electron_barrier_eV": "The substrate's conduction edge less the Fermi level.", "hole_barrier_eV": "The Fermi level less the substrate's valence edge.", "work_of_separation_J_per_m2": "The energy to part the interface into two relaxed slabs, with the film still strained.", "shortest_distance_across_A": "The shortest distance between an atom of the substrate and one of the film.", "interface_dipole_eV": "How far joining raises the film's levels against the substrate's, from where a common vacuum level puts them.", "standard_errors": "Rough allowances for tied endings, a field in a slab, charge in r²SCAN's bands or a semimetal's gap on the k-mesh. They aren't statistical, and leave out the method's own error."}, "search": ["the learned potential PET-MAD, with D3's dispersion, relaxed 32 placings, and has a work of separation of 0.88 J/m² for this one", "NdSF ends, before relaxing and in one cell of its face, in S, Nd at 0.9 Å, F₂ at 2.4 Å", "the potential has no spin, and was given La in place of Nd"], "other_endings": [], "bonding": "shortest distance across 2.41 Å (Al–S, the film's atom first); contacts within 1.17 times their covalent radii and 0.7 Å of both atoms' shortest: Al–S 6.5 per nm² at 2.41 Å, Al–Nd 6.5 per nm² at 3.52 Å", "structure": {"cell_A": [[3.932, 0.0, 0.0], [0.0, 3.932, 0.0], [0.0, 0.0, 46.08]], "symbols": "S Nd F F Nd S S Nd F F Nd S S Nd F F Nd S Al Al Al Al Al Al Al Al Al Al Al Al", "substrate_atoms": 18, "positions_from_the_learned_potential_A": [[1.97, 3.93, 7.11], [0.01, 1.96, 8.06], [0.01, 3.93, 9.72], [1.97, 1.96, 9.72], [1.97, 3.93, 11.36], [0.0, 1.97, 12.26], [1.97, 0.0, 14.31], [0.0, 1.97, 15.16], [0.0, 0.0, 16.74], [1.97, 1.97, 16.74], [1.97, 0.0, 18.31], [0.0, 1.97, 19.16], [1.97, 0.0, 21.21], [0.0, 1.96, 22.06], [3.93, 3.93, 23.78], [1.96, 1.96, 23.78], [1.96, 3.93, 25.36], [3.92, 1.96, 26.31], [3.93, 3.93, 38.97], [3.93, 1.96, 36.92], [3.93, 3.93, 34.89], [3.93, 1.96, 32.82], [3.93, 3.93, 30.83], [3.93, 1.96, 28.71], [1.96, 1.96, 38.97], [1.96, 3.93, 36.92], [1.96, 1.96, 34.89], [1.96, 3.93, 32.89], [1.96, 1.96, 30.83], [1.96, 3.93, 28.94]], "relaxed_positions_A": [[1.97, 3.93, 7.11], [0.01, 1.96, 8.06], [0.01, 3.93, 9.72], [1.97, 1.96, 9.72], [1.97, 3.93, 11.36], [0.0, 1.97, 12.26], [1.97, 0.0, 14.31], [0.0, 1.97, 15.16], [0.0, 0.0, 16.74], [1.97, 1.97, 16.74], [1.97, 0.0, 18.31], [0.0, 1.97, 19.16], [1.97, 0.0, 21.21], [-0.0, 1.97, 22.04], [3.93, 3.93, 23.67], [1.96, 1.96, 23.67], [1.96, 3.93, 25.21], [3.93, 1.96, 26.12], [3.93, 3.92, 38.87], [3.93, 1.96, 36.82], [3.93, 3.93, 34.79], [3.93, 1.96, 32.68], [3.93, 3.93, 30.66], [3.93, 1.96, 28.53], [1.96, 1.96, 38.87], [1.96, 3.92, 36.82], [1.96, 1.96, 34.79], [1.96, 3.93, 32.74], [1.96, 1.96, 30.66], [1.96, 3.93, 28.73]], "largest_force_eV_per_A": 0.016}, "notes_on_the_results": {"known_limit": "Against measurements of liquid metals on crystals with a gap, this method's works of separation did worse than predicting no change. They are those of ideal, clean faces, and can be many times the measured ones, above all on diamond, SiC and nitrides. ", "warnings": ["The Fermi level has reached r²SCAN's own conduction band, whose carriers hold it back, so the barriers are less sure. The edges are read just behind the relaxed atoms.", "A negative barrier's size isn't reliable, since the edges were corrected after the charge had settled, and the k-mesh misses the band's extremum. It means that there is little or no barrier, and that the other is about the gap."]}, "run_times": ["structure search with the learned potential PET-MAD and D3 (30 atoms): 68 s on 16 vCPUs (AMD EPYC).", "r²SCAN+rVV10 potentials and edges of a bulk crystal in our DFT code (6 atoms): 4 s on 16 vCPUs (AMD EPYC).", "HSE06 band edges of a bulk crystal in our DFT code (6 atoms): 16 s on 16 vCPUs (AMD EPYC).", "r²SCAN+rVV10 relaxation of a slab in our DFT code, 3 runs (12 to 30 atoms): 26 to 44 s each on 16 vCPUs (AMD EPYC, Intel Xeon).", "r²SCAN+rVV10 single point of a slab in our DFT code, 3 runs (12 to 30 atoms): 6 to 39 s each on 16 vCPUs (AMD EPYC, Intel Xeon)."]}